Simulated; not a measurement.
{"subject": "Diffusion of the O interstitial, at charge -2, along the (01-12) twin boundary of Al2O3 (corundum)", "series": ["Interstitials diffusing along the (01-12) twin boundary of Al2O3 (corundum), in which the moving element or its charge changes", "Diffusion of the O interstitial, at charge -2, along grain boundaries of Al2O3 (corundum), in which the boundary changes"], "method": "Plane-wave PAW r²SCAN, at a cutoff of 540 eV, with no spin–orbit coupling, zero-point energy, tunnelling or entropy. The periodic cell has 400 sites and one defect, 10.3 Å from its images. Its size is fixed, as are the atoms at its second boundary, 17.4 Å away. The perfect crystal's cell has 270 sites, and meshes that are about as dense. A learned potential proposed the defect's forms and the hops between them, some of several atoms at once, within about 4.5 Å of the boundary. An optimiser of ours then relaxed on r²SCAN's forces the forms that might be lowest, and the forms and saddles of the lowest routes, aiming at 0.03 eV/Å, on 2 k-points and with a Gaussian smearing of 0.01 eV. Those runs had no spin. Hops in which atoms pass from site to site in a ring round the cell were left out. Each relaxed hop was traced from end to end, in steps that move no atom by more than about 0.7 Å, so a short one may have no points but its ends and its top. No frequencies were calculated. Each energy is a single point on 2 k-points, with a search for lower electronic states, extrapolated from a smearing of 0.01 eV. In the hybrids that search is the program's lighter one. The other methods are such single points on r²SCAN's deciding structures, on 2 k-points, scaled to their own volume of Al2O3: HSE06 (510 eV, lengths × 0.9986), DD-PBE0 (510 eV, lengths × 0.9956) and PBEsol (510 eV, lengths × 1.0026). Lengths, charges and moments are r²SCAN's. DD-PBE0 is a dielectric-dependent hybrid, whose share of exact exchange, 0.322, is one over r²SCAN's electronic permittivity of the host. The cell's charge is fixed, on a uniform background, with no correction for its images. Levels are means over the k-points, counted from the perfect crystal's valence edge. One with little share near the defect is the host's. The cell's charge bends the bands, and so shifts them by tenths of an eV or more. A route is a chain of hops that carries the defect on without end, at least partly along the named direction, and its migration barrier is its highest point over that defect's lowest form. Of the host's atoms only O was sent from site to site, so forms and routes with antisites weren't sought, though any that turned up count. They could raise or lower the barrier. The clean boundary has the crystal's composition, and a strongly bound defect may mean that a real one doesn't. Each migration barrier counts from the lowest state in its own cell, so where the boundary binds the mover it can have a higher one than the crystal and still carry more.", "known_errors": "In random cases with a gap, a second search, twice as hard and on another potential, changed the easiest direction's value by 0.14 eV on average (10% of the mean value), and by over 0.1 eV in 2 of 12, and the other direction's by 0.05 eV on average (3% of the mean value), and by over 0.1 eV in 1 of 10. In tests, mostly of metals' grain boundaries, a new search in a cell of about twice the area changed the easiest direction's value by 0.15 eV on average (8% of the mean value), and by over 0.1 eV in 7 of 12, and the other direction's by 0.13 eV on average (6% of the mean value), and by over 0.1 eV in 3 of 11. One ordered boundary or interface at 0 K isn't a real one, which is more disordered and has many routes.", "lab_check": "This sort missed its lab check, of migration barriers in oxides. The mean error of r²SCAN was 2.69 eV for 6 measured activation energies, none in HfO₂ (75% of their size, with all of ours too low). Differences between movers in one oxide were off by 2.33 eV, or 166% of their measured size. A measured one can include the cost of forming the defect, which a migration barrier doesn't.", "clean_boundary": {"method": "r²SCAN", "crystal": "corundum", "disorientation_deg": 86.01, "energy_J_m2": 0.719, "excess_volume_A": -0.01, "work_of_separation_J_m2": 3.14, "roomiest_hole_radius_A": 1.93, "roomiest_hole_radius_in_the_bulk_A": 1.93, "repeat_in_coincidence_cells": 1, "found_by": "A search of 1,008 trials on interatomic potentials, ranked by the learned PET-MAD, varied the grains' slide, the boundary's number of atoms and its repeat, at the crystal's composition. r²SCAN relaxed the lowest candidates, and this is the lowest of those that ended soundly, or the simplest that ties with it."}, "gap_of_the_perfect_crystal_eV": {"r²SCAN": 7.15, "HSE06": 8.17, "DD-PBE0": 9.82, "PBEsol": 6.04}, "in_the_perfect_crystal": [{"defect": "the O interstitial", "searched": {"PET-MAD": {"starts": 76, "forms": 6, "paths": 110}, "r²SCAN": {"forms": 1, "paths": 5, "further_tops_looked_at": 3}}, "forms": [{"form": "A", "O_atom_farthest_off_a_site": {"neighbours_A": {"Al": [1.86, 1.87, 1.9, 1.95]}, "next_atom_beyond_those_A": 2.15, "Voronoi_volume_A3": 7.9, "from_the_nearest_O_site_A": 1.12, "Bader_charge_e": -1.72}, "host_atoms_well_off_their_sites": 2, "levels": {"r²SCAN": {"highest_filled": {"eV": 1.45, "share_near_the_defect": 0.79}, "lowest_empty": {"eV": 7.69, "share_near_the_defect": 0.07}}, "HSE06": {"highest_filled": {"eV": 1.4, "share_near_the_defect": 0.78}, "lowest_empty": {"eV": 8.71, "share_near_the_defect": 0.08}}}, "over_the_lowest_form_eV": {"r²SCAN": 0.0}}], "main_hops": [{"hop": 1, "between_forms": ["A", "A"], "atoms_that_move_A": [["O", 1.72], ["O", 1.65], ["O", 1.07], ["O", 1.05]], "O_at_the_top": {"neighbours_A": {"Al": [1.77, 1.8, 1.91], "O": [2.08, 2.18]}, "next_atom_beyond_those_A": 2.28, "Voronoi_volume_A3": 7.9, "Bader_charge_e": -1.71}, "levels": {"r²SCAN": {"highest_filled": {"eV": 2.6, "share_near_the_defect": 0.98}, "lowest_empty": {"eV": 7.7, "share_near_the_defect": 0.14}}, "HSE06": {"highest_filled": {"eV": 2.53, "share_near_the_defect": 0.98}, "lowest_empty": {"eV": 8.73, "share_near_the_defect": 0.15}}}, "top_over_its_two_ends_eV": {"r²SCAN": [0.52, 0.52]}, "top_over_the_lowest_form_eV": {"r²SCAN": 0.52}}], "lowest_route_in_any_direction": {"hops_in_a_repeat": 1, "repeat_A": 5.13, "highest_hop": 1, "migration_barrier_eV": {"r²SCAN": 0.52, "HSE06": 0.51, "DD-PBE0": 0.52, "PBEsol": 0.5}}}], "at_the_boundary": [{"defect": "the O interstitial", "searched": {"PET-MAD": {"starts": 128, "forms": 17, "paths": 275}, "r²SCAN": {"forms": 6, "paths": 8, "further_tops_looked_at": 12}}, "forms": [{"form": "A", "O_atom_farthest_off_a_site": {"height_A": 0.74, "neighbours_A": {"Al": [1.81, 1.84, 1.93, 1.94]}, "next_atom_beyond_those_A": 2.14, "Voronoi_volume_A3": 7.7, "from_the_nearest_O_site_A": 1.11, "Bader_charge_e": -1.72}, "host_atoms_well_off_their_sites": 2, "levels": {"r²SCAN": {"highest_filled": {"eV": 2.14, "share_near_the_defect": 0.79}, "lowest_empty": {"eV": 7.1, "share_near_the_defect": 0.0}}, "HSE06": {"highest_filled": {"eV": 2.08, "share_near_the_defect": 0.79}, "lowest_empty": {"eV": 8.11, "share_near_the_defect": 0.0}}}, "over_the_lowest_form_eV": {"r²SCAN": 0.0}}, {"form": "B", "O_atom_farthest_off_a_site": {"height_A": 0.72, "neighbours_A": {"Al": [1.78, 1.86, 1.87, 1.99], "O": [2.16, 2.24, 2.26]}, "next_atom_beyond_those_A": 2.34, "Voronoi_volume_A3": 7.7, "from_the_nearest_O_site_A": 1.17, "Bader_charge_e": -1.72}, "host_atoms_well_off_their_sites": 2, "levels": {"r²SCAN": {"highest_filled": {"eV": 1.8, "share_near_the_defect": 0.8}, "lowest_empty": {"eV": 7.1, "share_near_the_defect": 0.0}}}, "over_the_lowest_form_eV": {"r²SCAN": 0.62}}, {"form": "C", "O_atom_farthest_off_a_site": {"height_A": 2.72, "neighbours_A": {"Al": [1.85, 1.86, 1.92, 1.94]}, "next_atom_beyond_those_A": 2.17, "Voronoi_volume_A3": 7.9, "from_the_nearest_O_site_A": 1.19, "Bader_charge_e": -1.72}, "host_atoms_well_off_their_sites": 2, "levels": {"r²SCAN": {"highest_filled": {"eV": 1.86, "share_near_the_defect": 0.78}, "lowest_empty": {"eV": 7.14, "share_near_the_defect": 0.0}}}, "over_the_lowest_form_eV": {"r²SCAN": 0.98}}, {"form": "D", "O_atom_farthest_off_a_site": {"height_A": 4.24, "neighbours_A": {"Al": [1.86, 1.87, 1.92, 1.93]}, "next_atom_beyond_those_A": 2.16, "Voronoi_volume_A3": 7.9, "from_the_nearest_O_site_A": 1.14, "Bader_charge_e": -1.72}, "host_atoms_well_off_their_sites": 2, "levels": {"r²SCAN": {"highest_filled": {"eV": 1.84, "share_near_the_defect": 0.78}, "lowest_empty": {"eV": 7.14, "share_near_the_defect": 0.0}}}, "over_the_lowest_form_eV": {"r²SCAN": 1.14}}, {"form": "E", "O_atom_farthest_off_a_site": {"height_A": 3.61, "neighbours_A": {"Al": [1.86, 1.88, 1.9, 1.95]}, "next_atom_beyond_those_A": 2.16, "Voronoi_volume_A3": 7.9, "from_the_nearest_O_site_A": 1.15, "Bader_charge_e": -1.72}, "host_atoms_well_off_their_sites": 2, "levels": {"r²SCAN": {"highest_filled": {"eV": 2.1, "share_near_the_defect": 0.78}, "lowest_empty": {"eV": 7.13, "share_near_the_defect": 0.0}}}, "over_the_lowest_form_eV": {"r²SCAN": 1.43}}, {"form": "F", "O_atom_farthest_off_a_site": {"height_A": 3.01, "neighbours_A": {"Al": [1.78, 1.93, 1.99, 1.99], "O": [2.15, 2.24, 2.24]}, "next_atom_beyond_those_A": 2.45, "Voronoi_volume_A3": 8.1, "from_the_nearest_O_site_A": 1.22, "Bader_charge_e": -1.71}, "host_atoms_well_off_their_sites": 2, "levels": {"r²SCAN": {"highest_filled": {"eV": 2.29, "share_near_the_defect": 0.7}, "lowest_empty": {"eV": 7.08, "share_near_the_defect": 0.0}}}, "over_the_lowest_form_eV": {"r²SCAN": 1.48}}], "main_hops": [{"hop": 1, "between_forms": ["A", "A"], "atoms_that_move_A": [["O", 1.02], ["O", 0.9]], "O_at_the_top": {"height_A": 0.55, "neighbours_A": {"Al": [1.78, 1.79, 1.81]}, "next_atom_beyond_those_A": 2.16, "Voronoi_volume_A3": 8.0, "Bader_charge_e": -1.71}, "levels": {"r²SCAN": {"highest_filled": {"eV": 2.62, "share_near_the_defect": 0.89}, "lowest_empty": {"eV": 7.1, "share_near_the_defect": 0.0}}, "HSE06": {"highest_filled": {"eV": 2.56, "share_near_the_defect": 0.89}, "lowest_empty": {"eV": 8.11, "share_near_the_defect": 0.0}}}, "top_over_its_two_ends_eV": {"r²SCAN": [0.48, 0.48]}, "top_over_the_lowest_form_eV": {"r²SCAN": 0.48}}, {"hop": 2, "between_forms": ["A", "B"], "atoms_that_move_A": [["O", 1.08]], "O_at_the_top": {"height_A": 0.48, "neighbours_A": {"Al": [1.76, 1.79, 1.84]}, "next_atom_beyond_those_A": 2.21, "Voronoi_volume_A3": 7.9, "Bader_charge_e": -1.71}, "levels": {"r²SCAN": {"highest_filled": {"eV": 2.41, "share_near_the_defect": 0.86}, "lowest_empty": {"eV": 7.09, "share_near_the_defect": 0.0}}}, "top_over_its_two_ends_eV": {"r²SCAN": [0.71, 0.09]}, "top_over_the_lowest_form_eV": {"r²SCAN": 0.71}}, {"hop": 3, "between_forms": ["A", "B"], "atoms_that_move_A": [["O", 2.09], ["O", 1.12], ["O", 1.11]], "O_at_the_top": {"height_A": 0.62, "neighbours_A": {"Al": [1.75, 1.88, 1.95, 2.11], "O": [2.08, 2.21]}, "next_atom_beyond_those_A": 2.34, "Voronoi_volume_A3": 7.7, "Bader_charge_e": -1.71}, "levels": {"r²SCAN": {"highest_filled": {"eV": 2.45, "share_near_the_defect": 0.93}, "lowest_empty": {"eV": 7.11, "share_near_the_defect": 0.0}}, "HSE06": {"highest_filled": {"eV": 2.39, "share_near_the_defect": 0.92}, "lowest_empty": {"eV": 8.12, "share_near_the_defect": 0.0}}}, "top_over_its_two_ends_eV": {"r²SCAN": [1.08, 0.46]}, "top_over_the_lowest_form_eV": {"r²SCAN": 1.08}}], "lowest_route_along_[2-1-10]": {"hops_in_a_repeat": 4, "repeat_A": {"[2-1-10]": 4.76, "[01-1-1]": 0.0}, "highest_hop": 3, "migration_barrier_eV": {"r²SCAN": 1.08, "HSE06": 1.06, "DD-PBE0": 1.08, "PBEsol": 0.97}}, "lowest_route_along_[01-1-1]": {"hops_in_a_repeat": 2, "repeat_A": {"[2-1-10]": 0.0, "[01-1-1]": 5.13}, "highest_hop": 1, "migration_barrier_eV": {"r²SCAN": 0.48, "HSE06": 0.47, "DD-PBE0": 0.47, "PBEsol": 0.44}}}], "result": {"in the perfect crystal": {"migration_barrier_eV": {"r²SCAN": 0.52, "HSE06": 0.51, "DD-PBE0": 0.52, "PBEsol": 0.5}}, "along [2-1-10]": {"migration_barrier_eV": {"r²SCAN": 1.08, "HSE06": 1.06, "DD-PBE0": 1.08, "PBEsol": 0.97}}, "along [01-1-1]": {"migration_barrier_eV": {"r²SCAN": 0.48, "HSE06": 0.47, "DD-PBE0": 0.47, "PBEsol": 0.44}}, "easiest_direction_less_the_perfect_crystal_eV": {"r²SCAN": -0.05, "HSE06": -0.04, "DD-PBE0": -0.04, "PBEsol": -0.07}, "agreement": "In PBEsol the migration barrier is lower along the boundary. In r²SCAN, HSE06 and DD-PBE0 the difference is within 0.05 eV of zero. They span 0.03 eV, or 43% of the largest. A charged cell gives no segregation energy, so this doesn't say whether the boundary carries more or less than the crystal. A barrier can be higher only because the defect is bound.", "log10_rates": {"about": "The common logarithm of (kT/h) exp(−E/kT), per second, with that migration barrier as E. The prefactor is assumed, and entropies and correlation are left out, so it may be off by a few powers of ten. It's for a defect that is already there.", "at_400_C": {"easiest direction": {"r²SCAN": 9.6, "HSE06": 9.6, "DD-PBE0": 9.6, "PBEsol": 9.9, "spread": 0.3}, "perfect crystal": {"r²SCAN": 9.3, "HSE06": 9.3, "DD-PBE0": 9.3, "PBEsol": 9.4, "spread": 0.1}}, "at_1000_C": {"easiest direction": {"r²SCAN": 11.5, "HSE06": 11.6, "DD-PBE0": 11.6, "PBEsol": 11.7, "spread": 0.2}, "perfect crystal": {"r²SCAN": 11.4, "HSE06": 11.4, "DD-PBE0": 11.4, "PBEsol": 11.4, "spread": 0.0}}}}, "structures": {"of": "the O interstitial, at the boundary, relaxed in r²SCAN", "cell_A": [[9.519, 5.1299, 0.0], [0.0, 10.2597, 0.0], [0.0, 0.0, 34.7817]], "boundary_at_z_A": 17.39, "symbols": "Al Al Al Al Al Al Al Al Al Al Al Al Al Al Al Al O O O O O O O O O O O O O O O O O O O O O O O O O O O O O O O O Al Al Al Al Al Al Al Al Al Al Al Al Al Al Al Al Al Al Al Al Al Al Al Al Al Al Al Al Al Al Al Al Al Al Al Al Al Al Al Al Al Al Al Al Al Al Al Al Al Al Al Al Al Al Al Al Al Al Al Al Al Al Al Al Al Al Al Al Al Al Al Al Al Al Al Al Al Al Al Al Al Al Al Al Al Al Al Al Al Al Al Al Al Al Al Al Al Al Al Al Al Al Al Al Al Al Al Al Al Al Al Al Al Al Al Al Al Al Al Al Al Al Al Al Al Al Al Al Al Al Al Al Al Al Al Al Al Al Al Al Al Al Al Al O O O O O O O O O O O O O O O O O O O O O O O O O O O O O O O O O O O O O O O O O O O O O O O O O O O O O O O O O O O O O O O O O O O O O O O O O O O O O O O O O O O O O O O O O O O O O O O O O O O O O O O O O O O O O O O O O O O O O O O O O O O O O O O O O O O O O O O O O O O O O O O O O O O O O O O O O O O O O O O O O O O O O O O O O O O O O O O O O O O O O O O O O O O O O O O O O O O O O O O O O O O O O O O O O", "lowest_form_A": [[3.55, 3.13, 1.0], [1.21, 0.56, 1.0], [3.59, 0.56, 33.78], [1.17, 3.13, 33.78], [3.55, 8.26, 1.0], [1.21, 5.69, 1.0], [3.59, 5.69, 33.78], [1.17, 8.26, 33.78], [8.31, 8.26, 1.0], [5.97, 5.69, 1.0], [8.35, 5.69, 33.78], [5.93, 8.26, 33.78], [8.31, 13.39, 1.0], [5.97, 10.82, 1.0], [8.35, 10.82, 33.78], [5.93, 13.39, 33.78], [0.5, 3.77, 0.65], [4.26, 1.21, 0.65], [2.63, 4.59, 1.75], [2.13, 2.02, 1.75], [4.51, 2.02, 33.03], [0.25, 4.59, 33.03], [2.88, 3.77, 34.13], [1.88, 1.21, 34.13], [0.5, 8.9, 0.65], [4.26, 6.34, 0.65], [2.63, 9.72, 1.75], [2.13, 7.15, 1.75], [4.51, 7.15, 33.03], [0.25, 9.72, 33.03], [2.88, 8.9, 34.13], [1.88, 6.34, 34.13], [5.26, 8.9, 0.65], [9.02, 6.34, 0.65], [7.39, 9.72, 1.75], [6.89, 7.15, 1.75], [9.27, 7.15, 33.03], [5.01, 9.72, 33.03], [7.64, 8.9, 34.13], [6.64, 6.34, 34.13], [5.26, 14.03, 0.65], [9.02, 11.47, 0.65], [7.39, 14.85, 1.75], [6.89, 12.28, 1.75], [9.27, 12.28, 33.03], [5.01, 14.85, 33.03], [7.64, 14.03, 34.13], [6.64, 11.47, 34.13], [1.18, 3.45, 2.45], [3.58, 0.88, 2.45], [1.19, 0.2, 4.5], [3.57, 2.76, 4.5], [1.19, 3.09, 5.92], [3.57, 0.53, 5.92], [1.19, 4.98, 7.98], [3.57, 2.41, 7.98], [3.57, 0.18, 9.4], [1.19, 2.74, 9.4], [3.57, 2.06, 11.47], [1.2, 4.62, 11.46], [3.57, 4.96, 12.88], [1.19, 2.38, 12.88], [3.56, 1.72, 14.95], [1.19, 4.25, 14.9], [1.19, 1.98, 16.41], [3.43, 4.55, 16.58], [1.25, 4.37, 18.4], [3.55, 1.83, 18.39], [1.17, 1.58, 19.81], [3.58, 4.1, 19.85], [1.21, 4.92, 21.86], [3.56, 2.32, 21.92], [1.18, 2.02, 23.31], [3.56, 4.58, 23.32], [3.56, 2.71, 25.38], [1.19, 0.15, 25.38], [1.19, 2.39, 26.8], [3.57, 4.95, 26.8], [3.57, 3.08, 28.86], [1.19, 0.51, 28.86], [3.57, 0.18, 30.28], [1.19, 2.75, 30.28], [3.56, 3.44, 32.33], [1.2, 0.88, 32.33], [1.18, 8.58, 2.45], [3.58, 6.01, 2.45], [1.19, 5.33, 4.5], [3.57, 7.89, 4.5], [1.19, 8.22, 5.92], [3.57, 5.66, 5.92], [1.19, 10.11, 7.98], [3.57, 7.54, 7.98], [3.57, 5.3, 9.4], [1.19, 7.87, 9.4], [3.57, 7.2, 11.45], [1.19, 9.75, 11.47], [3.57, 10.08, 12.9], [1.2, 7.52, 12.9], [3.58, 6.81, 14.9], [1.16, 9.36, 14.98], [1.34, 6.96, 16.5], [3.58, 9.73, 16.35], [1.24, 9.42, 18.33], [3.49, 6.89, 18.34], [1.16, 6.89, 19.83], [3.58, 9.35, 19.8], [1.18, 10.03, 21.9], [3.57, 7.48, 21.9], [1.18, 7.14, 23.32], [3.57, 9.71, 23.32], [3.57, 7.84, 25.38], [1.19, 5.28, 25.38], [1.19, 7.52, 26.8], [3.57, 10.08, 26.8], [3.57, 8.21, 28.86], [1.19, 5.64, 28.86], [3.57, 5.32, 30.28], [1.19, 7.88, 30.28], [3.56, 8.57, 32.33], [1.2, 6.01, 32.33], [5.94, 8.58, 2.45], [8.33, 6.01, 2.45], [5.95, 5.33, 4.5], [8.33, 7.89, 4.5], [5.95, 8.22, 5.92], [8.33, 5.66, 5.92], [5.95, 10.11, 7.98], [8.33, 7.54, 7.99], [8.33, 5.31, 9.4], [5.95, 7.87, 9.4], [8.33, 7.19, 11.46], [5.95, 9.76, 11.47], [8.34, 10.09, 12.89], [5.95, 7.52, 12.88], [8.33, 6.83, 14.93], [5.97, 9.4, 14.93], [5.97, 7.17, 16.39], [8.33, 9.7, 16.39], [5.93, 9.68, 18.39], [8.34, 7.11, 18.4], [5.93, 6.81, 19.83], [8.35, 9.39, 19.83], [5.95, 10.04, 21.89], [8.32, 7.48, 21.87], [5.95, 7.16, 23.31], [8.34, 9.72, 23.31], [8.33, 7.84, 25.37], [5.94, 5.28, 25.38], [5.95, 7.52, 26.8], [8.33, 10.08, 26.8], [8.33, 8.21, 28.86], [5.95, 5.64, 28.86], [8.33, 5.32, 30.28], [5.95, 7.88, 30.28], [8.32, 8.57, 32.33], [5.95, 6.01, 32.33], [5.94, 13.71, 2.45], [8.33, 11.14, 2.45], [5.95, 10.46, 4.5], [8.33, 13.02, 4.5], [5.95, 13.35, 5.92], [8.33, 10.79, 5.92], [5.95, 15.24, 7.99], [8.33, 12.67, 7.99], [8.33, 10.44, 9.41], [5.95, 13.0, 9.41], [8.33, 12.32, 11.47], [5.96, 14.88, 11.47], [8.33, 15.21, 12.89], [5.96, 12.66, 12.9], [8.37, 11.98, 14.96], [5.9, 14.54, 14.95], [5.98, 12.27, 16.4], [8.28, 14.88, 16.41], [5.9, 14.78, 18.4], [8.35, 12.28, 18.4], [5.96, 11.93, 19.87], [8.28, 14.55, 19.87], [5.93, 15.18, 21.9], [8.32, 12.62, 21.9], [5.95, 12.28, 23.32], [8.32, 14.86, 23.32], [8.33, 12.97, 25.38], [5.95, 10.4, 25.38], [5.95, 12.65, 26.8], [8.32, 15.21, 26.8], [8.33, 13.34, 28.86], [5.95, 10.77, 28.86], [8.33, 10.44, 30.28], [5.95, 13.01, 30.28], [8.32, 13.7, 32.33], [5.95, 11.14, 32.33], [0.46, 0.1, 2.78], [4.3, 2.67, 2.78], [2.84, 0.97, 4.14], [1.92, 3.54, 4.14], [0.27, 1.65, 5.19], [4.49, 4.22, 5.19], [1.92, 4.89, 6.26], [2.85, 2.33, 6.26], [4.3, 0.62, 7.61], [0.46, 3.18, 7.61], [2.11, 1.3, 8.66], [2.65, 3.86, 8.66], [0.46, 4.54, 9.74], [4.3, 1.97, 9.74], [2.84, 0.27, 11.08], [1.92, 2.82, 11.07], [4.5, 3.51, 12.14], [0.27, 0.95, 12.14], [1.92, 4.16, 13.18], [2.85, 1.62, 13.21], [4.32, 5.07, 14.52], [0.46, 2.48, 14.56], [2.13, 0.58, 15.59], [2.62, 3.15, 15.63], [4.29, 1.36, 16.72], [0.49, 3.86, 16.72], [1.79, 1.38, 18.05], [2.96, 3.54, 18.16], [0.22, 3.08, 19.19], [4.6, 0.56, 19.23], [2.83, 2.34, 20.27], [1.96, 4.98, 20.17], [0.45, 1.57, 21.57], [4.29, 4.12, 21.58], [2.64, 0.89, 22.66], [2.1, 3.47, 22.64], [4.29, 2.79, 23.71], [0.45, 0.23, 23.71], [1.91, 1.94, 25.05], [2.84, 4.51, 25.05], [4.49, 1.27, 26.12], [0.27, 3.84, 26.11], [2.84, 3.16, 27.18], [1.92, 0.59, 27.18], [0.46, 2.31, 28.52], [4.29, 4.87, 28.52], [2.11, 4.2, 29.59], [2.65, 1.64, 29.59], [4.3, 3.52, 30.64], [0.46, 0.96, 30.64], [1.92, 2.66, 32.0], [2.84, 0.1, 32.0], [0.46, 5.23, 2.78], [4.3, 7.8, 2.78], [2.84, 6.1, 4.14], [1.92, 8.66, 4.14], [0.27, 6.78, 5.19], [4.49, 9.35, 5.19], [1.92, 10.02, 6.26], [2.85, 7.46, 6.26], [4.3, 5.75, 7.61], [0.46, 8.31, 7.61], [2.11, 6.43, 8.66], [2.65, 9.0, 8.66], [0.47, 9.67, 9.73], [4.3, 7.11, 9.73], [2.84, 5.39, 11.07], [1.92, 7.97, 11.07], [4.5, 8.66, 12.14], [0.28, 6.08, 12.15], [1.92, 9.32, 13.22], [2.87, 6.78, 13.16], [4.32, 10.19, 14.58], [0.42, 7.66, 14.54], [2.09, 5.75, 15.34], [2.64, 8.26, 15.63], [4.29, 6.53, 16.68], [0.43, 9.16, 16.72], [1.8, 7.59, 18.14], [3.03, 9.52, 18.01], [0.06, 8.29, 19.29], [4.5, 5.59, 19.14], [2.85, 7.55, 20.24], [1.9, 10.07, 20.2], [0.46, 6.72, 21.56], [4.3, 9.27, 21.56], [2.65, 6.03, 22.63], [2.11, 8.6, 22.64], [4.3, 7.92, 23.7], [0.46, 5.36, 23.7], [1.92, 7.07, 25.04], [2.84, 9.64, 25.05], [4.49, 6.4, 26.11], [0.27, 8.97, 26.11], [2.84, 8.29, 27.18], [1.92, 5.72, 27.18], [0.46, 7.44, 28.52], [4.29, 10.0, 28.52], [2.11, 9.33, 29.59], [2.65, 6.76, 29.59], [4.3, 8.65, 30.64], [0.46, 6.09, 30.64], [1.92, 7.79, 32.0], [2.84, 5.23, 32.0], [5.22, 5.23, 2.78], [9.06, 7.8, 2.78], [7.6, 6.1, 4.14], [6.68, 8.66, 4.14], [5.03, 6.78, 5.19], [9.25, 9.35, 5.19], [6.68, 10.02, 6.26], [7.6, 7.46, 6.26], [9.06, 5.75, 7.61], [5.22, 8.31, 7.61], [6.87, 6.43, 8.67], [7.41, 9.0, 8.67], [5.23, 9.67, 9.74], [9.06, 7.1, 9.74], [7.6, 5.4, 11.08], [6.69, 7.97, 11.08], [9.25, 8.64, 12.14], [5.04, 6.09, 12.12], [6.69, 9.32, 13.21], [7.6, 6.75, 13.21], [9.06, 10.17, 14.58], [5.22, 7.63, 14.56], [6.87, 5.7, 15.62], [7.4, 8.26, 15.61], [8.97, 6.52, 16.73], [5.3, 9.07, 16.71], [6.62, 6.5, 18.05], [7.65, 9.06, 18.05], [4.97, 8.21, 19.13], [9.2, 5.7, 19.2], [7.56, 7.61, 20.2], [6.72, 10.15, 20.21], [5.21, 6.71, 21.56], [9.07, 9.28, 21.56], [7.4, 6.05, 22.64], [6.87, 8.61, 22.63], [9.06, 7.93, 23.7], [5.21, 5.36, 23.7], [6.67, 7.08, 25.04], [7.6, 9.64, 25.04], [9.24, 6.41, 26.12], [5.03, 8.97, 26.12], [7.6, 8.29, 27.17], [6.68, 5.72, 27.17], [5.22, 7.44, 28.52], [9.05, 10.0, 28.52], [6.87, 9.33, 29.59], [7.41, 6.77, 29.59], [9.06, 8.65, 30.64], [5.22, 6.09, 30.64], [6.68, 7.79, 32.0], [7.6, 5.23, 32.0], [5.22, 10.36, 2.78], [9.06, 12.93, 2.78], [7.6, 11.23, 4.14], [6.68, 13.8, 4.14], [5.03, 11.91, 5.19], [9.25, 14.48, 5.19], [6.68, 15.15, 6.26], [7.6, 12.59, 6.27], [9.06, 10.88, 7.61], [5.22, 13.44, 7.61], [6.87, 11.56, 8.67], [7.41, 14.12, 8.67], [5.23, 14.8, 9.73], [9.06, 12.23, 9.74], [7.6, 10.53, 11.08], [6.69, 13.09, 11.08], [9.25, 13.78, 12.13], [5.04, 11.22, 12.15], [6.68, 14.44, 13.22], [7.61, 11.88, 13.22], [9.05, 15.33, 14.57], [5.21, 12.75, 14.59], [6.92, 10.83, 15.62], [7.37, 13.39, 15.64], [9.07, 11.62, 16.74], [5.21, 14.21, 16.75], [6.67, 11.61, 18.04], [7.59, 14.19, 18.05], [5.07, 13.35, 19.23], [9.35, 10.83, 19.13], [7.55, 12.71, 20.25], [6.66, 15.31, 20.22], [5.23, 11.82, 21.6], [9.03, 14.42, 21.6], [7.41, 11.17, 22.64], [6.86, 13.74, 22.65], [9.06, 13.05, 23.7], [5.22, 10.48, 23.71], [6.67, 12.2, 25.05], [7.6, 14.77, 25.05], [9.25, 11.53, 26.11], [5.03, 14.1, 26.11], [7.6, 13.42, 27.18], [6.68, 10.85, 27.18], [5.22, 12.57, 28.52], [9.05, 15.13, 28.52], [6.87, 14.46, 29.59], [7.41, 11.9, 29.59], [9.06, 13.78, 30.64], [5.22, 11.22, 30.64], [6.68, 12.92, 32.0], [7.6, 10.36, 32.0], [2.28, 5.57, 17.61]], "top_of_the_easiest_route_A": [[3.55, 3.13, 1.0], [1.21, 0.56, 1.0], [3.59, 0.56, 33.78], [1.17, 3.13, 33.78], [3.55, 8.26, 1.0], [1.21, 5.69, 1.0], [3.59, 5.69, 33.78], [1.17, 8.26, 33.78], [8.31, 8.26, 1.0], [5.97, 5.69, 1.0], [8.35, 5.69, 33.78], [5.93, 8.26, 33.78], [8.31, 13.39, 1.0], [5.97, 10.82, 1.0], [8.35, 10.82, 33.78], [5.93, 13.39, 33.78], [0.5, 3.77, 0.65], [4.26, 1.21, 0.65], [2.63, 4.59, 1.75], [2.13, 2.02, 1.75], [4.51, 2.02, 33.03], [0.25, 4.59, 33.03], [2.88, 3.77, 34.13], [1.88, 1.21, 34.13], [0.5, 8.9, 0.65], [4.26, 6.34, 0.65], [2.63, 9.72, 1.75], [2.13, 7.15, 1.75], [4.51, 7.15, 33.03], [0.25, 9.72, 33.03], [2.88, 8.9, 34.13], [1.88, 6.34, 34.13], [5.26, 8.9, 0.65], [9.02, 6.34, 0.65], [7.39, 9.72, 1.75], [6.89, 7.15, 1.75], [9.27, 7.15, 33.03], [5.01, 9.72, 33.03], [7.64, 8.9, 34.13], [6.64, 6.34, 34.13], [5.26, 14.03, 0.65], [9.02, 11.47, 0.65], [7.39, 14.85, 1.75], [6.89, 12.28, 1.75], [9.27, 12.28, 33.03], [5.01, 14.85, 33.03], [7.64, 14.03, 34.13], [6.64, 11.47, 34.13], [1.19, 3.45, 2.45], [3.57, 0.88, 2.45], [1.19, 0.2, 4.5], [3.57, 2.77, 4.5], [1.19, 3.1, 5.92], [3.57, 0.54, 5.92], [1.19, 4.99, 7.98], [3.57, 2.42, 7.98], [3.57, 0.19, 9.4], [1.19, 2.75, 9.4], [3.57, 2.08, 11.46], [1.19, 4.64, 11.46], [3.57, 4.97, 12.88], [1.19, 2.4, 12.88], [3.57, 1.76, 14.94], [1.2, 4.28, 14.93], [1.15, 2.02, 16.36], [3.48, 4.59, 16.55], [1.23, 4.32, 18.42], [3.48, 1.72, 18.32], [1.15, 1.6, 19.81], [3.6, 4.08, 19.83], [1.2, 4.87, 21.9], [3.56, 2.31, 21.91], [1.17, 2.0, 23.31], [3.57, 4.56, 23.31], [3.56, 2.7, 25.38], [1.19, 0.13, 25.38], [1.19, 2.37, 26.79], [3.57, 4.94, 26.79], [3.57, 3.07, 28.86], [1.19, 0.5, 28.86], [3.57, 0.18, 30.28], [1.19, 2.74, 30.28], [3.56, 3.44, 32.33], [1.2, 0.88, 32.33], [1.19, 8.58, 2.45], [3.57, 6.01, 2.45], [1.19, 5.33, 4.5], [3.57, 7.9, 4.5], [1.19, 8.23, 5.92], [3.57, 5.66, 5.92], [1.19, 10.12, 7.98], [3.57, 7.56, 7.98], [3.57, 5.32, 9.4], [1.19, 7.88, 9.4], [3.57, 7.21, 11.46], [1.2, 9.77, 11.46], [3.57, 10.11, 12.9], [1.19, 7.55, 12.89], [3.57, 6.84, 14.92], [1.17, 9.39, 14.96], [1.36, 7.05, 16.57], [3.57, 9.77, 16.33], [1.26, 9.48, 18.31], [3.5, 6.91, 18.4], [1.18, 6.74, 19.82], [3.59, 9.4, 19.78], [1.19, 10.02, 21.89], [3.55, 7.46, 21.88], [1.19, 7.12, 23.31], [3.57, 9.69, 23.31], [3.57, 7.83, 25.38], [1.19, 5.26, 25.38], [1.19, 7.5, 26.79], [3.57, 10.07, 26.79], [3.57, 8.2, 28.86], [1.19, 5.63, 28.86], [3.57, 5.31, 30.28], [1.19, 7.87, 30.28], [3.56, 8.57, 32.33], [1.2, 6.01, 32.33], [5.94, 8.58, 2.45], [8.33, 6.01, 2.45], [5.95, 5.33, 4.5], [8.33, 7.9, 4.5], [5.95, 8.23, 5.92], [8.33, 5.67, 5.92], [5.95, 10.12, 7.98], [8.33, 7.55, 7.98], [8.33, 5.32, 9.4], [5.95, 7.89, 9.4], [8.33, 7.21, 11.46], [5.96, 9.78, 11.47], [8.34, 10.11, 12.9], [5.94, 7.54, 12.89], [8.31, 6.84, 14.92], [5.97, 9.42, 14.94], [5.95, 7.16, 16.4], [8.32, 9.71, 16.4], [5.93, 9.7, 18.39], [8.33, 7.1, 18.4], [5.92, 6.8, 19.83], [8.33, 9.37, 19.85], [5.95, 10.04, 21.89], [8.32, 7.47, 21.88], [5.94, 7.14, 23.31], [8.33, 9.7, 23.32], [8.33, 7.83, 25.38], [5.95, 5.27, 25.37], [5.95, 7.5, 26.79], [8.33, 10.07, 26.79], [8.33, 8.2, 28.86], [5.95, 5.64, 28.86], [8.33, 5.31, 30.28], [5.95, 7.87, 30.28], [8.32, 8.57, 32.33], [5.96, 6.01, 32.33], [5.94, 13.71, 2.45], [8.33, 11.14, 2.45], [5.95, 10.46, 4.5], [8.33, 13.03, 4.5], [5.95, 13.36, 5.92], [8.33, 10.8, 5.92], [5.95, 15.25, 7.98], [8.33, 12.68, 7.98], [8.33, 10.45, 9.41], [5.95, 13.01, 9.41], [8.33, 12.34, 11.47], [5.95, 14.9, 11.47], [8.33, 15.23, 12.88], [5.96, 12.67, 12.89], [8.39, 12.0, 14.96], [5.9, 14.55, 14.94], [6.0, 12.31, 16.41], [8.28, 14.88, 16.4], [5.93, 14.78, 18.41], [8.36, 12.24, 18.41], [5.98, 11.96, 19.88], [8.32, 14.5, 19.84], [5.94, 15.16, 21.88], [8.34, 12.6, 21.9], [5.95, 12.27, 23.32], [8.33, 14.84, 23.31], [8.33, 12.96, 25.38], [5.95, 10.39, 25.38], [5.95, 12.64, 26.79], [8.32, 15.2, 26.79], [8.33, 13.33, 28.86], [5.95, 10.76, 28.86], [8.33, 10.44, 30.28], [5.95, 13.0, 30.28], [8.32, 13.7, 32.33], [5.96, 11.14, 32.33], [0.46, 0.1, 2.78], [4.3, 2.67, 2.78], [2.84, 0.98, 4.14], [1.92, 3.54, 4.14], [0.27, 1.66, 5.19], [4.49, 4.22, 5.19], [1.92, 4.9, 6.26], [2.85, 2.34, 6.26], [4.3, 0.63, 7.61], [0.46, 3.19, 7.61], [2.11, 1.31, 8.67], [2.65, 3.88, 8.66], [0.46, 4.55, 9.74], [4.3, 1.99, 9.73], [2.84, 0.29, 11.08], [1.92, 2.84, 11.08], [4.5, 3.54, 12.14], [0.27, 0.97, 12.14], [1.92, 4.2, 13.2], [2.85, 1.65, 13.2], [4.32, 5.09, 14.53], [0.44, 2.51, 14.56], [2.13, 0.63, 15.57], [2.62, 3.18, 15.61], [4.31, 1.41, 16.68], [0.49, 3.88, 16.72], [1.68, 1.58, 18.02], [2.99, 3.63, 18.11], [0.17, 3.08, 19.22], [4.66, 0.59, 19.26], [2.84, 2.33, 20.24], [1.94, 4.9, 20.24], [0.45, 1.55, 21.57], [4.3, 4.11, 21.58], [2.64, 0.88, 22.64], [2.11, 3.44, 22.65], [4.3, 2.77, 23.71], [0.45, 0.21, 23.7], [1.91, 1.93, 25.05], [2.84, 4.49, 25.05], [4.49, 1.26, 26.12], [0.27, 3.82, 26.11], [2.84, 3.15, 27.18], [1.92, 0.58, 27.18], [0.46, 2.3, 28.52], [4.29, 4.87, 28.52], [2.11, 4.19, 29.59], [2.65, 1.63, 29.59], [4.3, 3.52, 30.64], [0.46, 0.95, 30.64], [1.92, 2.66, 32.0], [2.84, 0.1, 32.0], [0.46, 5.23, 2.78], [4.3, 7.8, 2.78], [2.84, 6.1, 4.14], [1.92, 8.67, 4.14], [0.27, 6.79, 5.19], [4.49, 9.35, 5.19], [1.92, 10.03, 6.26], [2.85, 7.46, 6.26], [4.3, 5.76, 7.61], [0.46, 8.32, 7.61], [2.11, 6.44, 8.66], [2.65, 9.01, 8.66], [0.47, 9.69, 9.73], [4.3, 7.12, 9.73], [2.84, 5.41, 11.07], [1.92, 7.98, 11.07], [4.5, 8.67, 12.15], [0.27, 6.1, 12.15], [1.91, 9.35, 13.2], [2.85, 6.77, 13.18], [4.34, 10.22, 14.56], [0.45, 7.66, 14.54], [2.14, 5.74, 15.52], [2.67, 8.33, 15.55], [4.26, 6.47, 16.71], [0.44, 9.19, 16.69], [2.11, 7.92, 17.94], [3.03, 9.95, 18.01], [0.15, 8.2, 19.21], [4.52, 5.6, 19.16], [2.82, 7.49, 20.21], [1.9, 10.08, 20.19], [0.47, 6.68, 21.57], [4.29, 9.26, 21.55], [2.65, 6.01, 22.64], [2.11, 8.58, 22.63], [4.3, 7.91, 23.69], [0.46, 5.34, 23.71], [1.92, 7.06, 25.04], [2.84, 9.62, 25.04], [4.49, 6.39, 26.11], [0.27, 8.96, 26.11], [2.84, 8.28, 27.18], [1.92, 5.71, 27.18], [0.46, 7.43, 28.52], [4.29, 9.99, 28.52], [2.11, 9.32, 29.59], [2.65, 6.76, 29.59], [4.3, 8.65, 30.64], [0.46, 6.08, 30.64], [1.92, 7.79, 32.0], [2.84, 5.22, 32.0], [5.22, 5.23, 2.78], [9.06, 7.8, 2.78], [7.6, 6.1, 4.14], [6.68, 8.67, 4.14], [5.03, 6.79, 5.19], [9.25, 9.35, 5.19], [6.68, 10.03, 6.26], [7.6, 7.46, 6.26], [9.06, 5.76, 7.61], [5.22, 8.32, 7.61], [6.87, 6.44, 8.67], [7.41, 9.01, 8.67], [5.22, 9.68, 9.74], [9.06, 7.12, 9.73], [7.6, 5.42, 11.08], [6.68, 7.98, 11.08], [9.25, 8.66, 12.15], [5.03, 6.1, 12.13], [6.68, 9.34, 13.21], [7.59, 6.77, 13.2], [9.08, 10.2, 14.59], [5.22, 7.64, 14.58], [6.86, 5.71, 15.61], [7.38, 8.28, 15.61], [8.95, 6.52, 16.71], [5.27, 9.07, 16.71], [6.61, 6.5, 18.05], [7.63, 9.06, 18.05], [4.92, 8.23, 19.1], [9.24, 5.66, 19.17], [7.55, 7.59, 20.2], [6.72, 10.13, 20.22], [5.21, 6.7, 21.56], [9.05, 9.25, 21.58], [7.4, 6.03, 22.63], [6.86, 8.59, 22.64], [9.05, 7.91, 23.7], [5.21, 5.35, 23.7], [6.67, 7.06, 25.04], [7.6, 9.62, 25.05], [9.25, 6.39, 26.12], [5.03, 8.96, 26.11], [7.6, 8.28, 27.17], [6.68, 5.71, 27.17], [5.22, 7.43, 28.52], [9.05, 10.0, 28.52], [6.87, 9.32, 29.59], [7.41, 6.76, 29.59], [9.06, 8.65, 30.64], [5.22, 6.08, 30.64], [6.68, 7.79, 32.0], [7.6, 5.22, 32.0], [5.22, 10.36, 2.78], [9.06, 12.93, 2.78], [7.6, 11.24, 4.14], [6.68, 13.8, 4.14], [5.03, 11.92, 5.19], [9.25, 14.48, 5.19], [6.68, 15.16, 6.26], [7.6, 12.6, 6.26], [9.06, 10.89, 7.61], [5.22, 13.45, 7.61], [6.87, 11.57, 8.67], [7.41, 14.14, 8.67], [5.23, 14.81, 9.73], [9.06, 12.25, 9.74], [7.6, 10.55, 11.08], [6.69, 13.11, 11.08], [9.25, 13.8, 12.13], [5.04, 11.23, 12.15], [6.68, 14.46, 13.21], [7.61, 11.9, 13.22], [9.05, 15.35, 14.55], [5.22, 12.78, 14.56], [6.93, 10.85, 15.63], [7.39, 13.41, 15.63], [9.09, 11.66, 16.76], [5.25, 14.22, 16.74], [6.68, 11.62, 18.04], [7.62, 14.19, 18.05], [5.11, 13.38, 19.24], [9.29, 10.79, 19.17], [7.59, 12.7, 20.24], [6.7, 15.3, 20.21], [5.23, 11.82, 21.61], [9.05, 14.39, 21.58], [7.42, 11.16, 22.65], [6.87, 13.73, 22.64], [9.06, 13.04, 23.7], [5.21, 10.47, 23.7], [6.68, 12.19, 25.05], [7.6, 14.76, 25.04], [9.25, 11.52, 26.11], [5.03, 14.09, 26.11], [7.6, 13.41, 27.17], [6.68, 10.84, 27.17], [5.22, 12.56, 28.52], [9.05, 15.13, 28.52], [6.87, 14.45, 29.59], [7.41, 11.89, 29.59], [9.06, 13.78, 30.64], [5.22, 11.21, 30.64], [6.68, 12.92, 32.0], [7.6, 10.35, 32.0], [2.06, 5.77, 17.92]]}, "run_times": ["search for forms and paths on the learned potential PET-MAD (401 atoms): 21,593 s on 16 vCPUs (AMD EPYC).", "r²SCAN relaxations of forms, paths and saddles in the DFT code, 55 runs (401 atoms): 175 to 6,865 s each on 16 vCPUs (AMD EPYC, Intel Xeon).", "search for forms and paths on the learned potential PET-MAD, 20 runs (271 to 401 atoms): 3 to 10,660 s each on 8 vCPUs (AMD EPYC, Intel Xeon).", "r²SCAN single point, with a search for lower electronic states, in the DFT code, 9 runs (401 atoms): 21 to 29 s each on one H100.", "HSE06 stresses of the perfect crystal, for its lattice, in the DFT code (10 atoms): 20 s on 16 vCPUs (AMD EPYC).", "HSE06 single point, with a search for lower electronic states, in the DFT code, 5 runs (271 to 401 atoms): 30 to 61 s each on one H100.", "r²SCAN electronic permittivity of the perfect crystal (10 atoms): 19 s on 16 vCPUs (AMD EPYC).", "DD-PBE0 stresses of the perfect crystal, for its lattice, in the DFT code (10 atoms): 20 s on 16 vCPUs (AMD EPYC).", "DD-PBE0 single point, with a search for lower electronic states, in the DFT code, 5 runs (271 to 401 atoms): 39 to 93 s each on one H100.", "PBEsol stresses of the perfect crystal, for its lattice, in the DFT code (10 atoms): 5 s on 16 vCPUs (AMD EPYC).", "PBEsol single point, with a search for lower electronic states, in the DFT code, 3 runs (401 atoms): 17 to 21 s each on one H100.", "r²SCAN single point, with a search for lower electronic states, in the DFT code (400 atoms): 360 s on 16 vCPUs (AMD EPYC).", "HSE06 single point, with a search for lower electronic states, in the DFT code, 2 runs (270 to 400 atoms): 27 to 50 s each on one H200.", "DD-PBE0 single point, with a search for lower electronic states, in the DFT code, 2 runs (270 to 400 atoms): 42 to 86 s each on one H200.", "PBEsol single point, with a search for lower electronic states, in the DFT code (400 atoms): 411 s on 16 vCPUs (AMD EPYC).", "r²SCAN band edges of the perfect crystal (10 atoms): 4 s on 16 vCPUs (AMD EPYC).", "HSE06 band edges of the perfect crystal (10 atoms): 11 s on 16 vCPUs (AMD EPYC).", "DD-PBE0 band edges of the perfect crystal (10 atoms): 11 s on 16 vCPUs (AMD EPYC).", "PBEsol band edges of the perfect crystal (10 atoms): 4 s on 16 vCPUs (AMD EPYC).", "r²SCAN relaxations of forms, paths and saddles in the DFT code, 45 runs (271 atoms): 176 to 15,048 s each on 8 vCPUs (AMD EPYC, AMD EPYC 9755, Intel Xeon).", "r²SCAN single point, with a search for lower electronic states, in the DFT code, 3 runs (270 to 271 atoms): 257 to 745 s each on 8 vCPUs (AMD EPYC, Intel Xeon).", "PBEsol single point, with a search for lower electronic states, in the DFT code, 3 runs (270 to 271 atoms): 216 to 723 s each on 8 vCPUs (AMD EPYC, Intel Xeon)."]}